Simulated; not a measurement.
{"subject": "Diffusion of the Si vacancy along the coincidence interface of tetragonal MoSi2(110) with two sheets of graphene", "series": ["Vacancies, alone or with a guest, diffusing along the coincidence interface of tetragonal MoSi2(110) with two sheets of graphene, in which the moving element changes", "Diffusion of the Si vacancy along interfaces of MoSi2 (C11b), in which the liner or cap changes"], "method": "Plane-wave PAW r²SCAN+rVV10, at a cutoff of 450 eV, with no spin–orbit coupling, zero-point energy, tunnelling or entropy. The periodic cell has 124 sites and one defect, 9.0 Å from its images. Its size is fixed, as are the atoms at its second interface, 14.6 Å away through the MoSi2 and 6.7 Å on the other side. The sheets were kept from sliding as a whole. The perfect crystal's cell has 81 sites, and meshes that are about as dense. The perfect crystal's lowest form was also relaxed in r²SCAN in a cell of 432 sites. That changes its lowest energy by -0.51 eV in r²SCAN, -0.42 eV in RPBE and -0.45 eV in rev-vdW-DF2, and the segregation energies count from there. r²SCAN+rVV10 takes r²SCAN's change. RPBE+D4 takes RPBE's change. The perfect crystal's barriers are still the smaller cell's. A learned potential proposed the defect's forms and the hops between them, some of several atoms at once, from 4.5 Å into the MoSi2, where heights are negative, to 1.0 Å beyond the interface. An optimiser of ours then relaxed on r²SCAN+rVV10's forces the forms that might be lowest, and the forms and saddles of the lowest routes, aiming at 0.03 eV/Å, on 6 k-points and with a Gaussian smearing of 0.25 eV. Those runs had no spin. Hops in which atoms pass from site to site in a ring round the cell, or that take an antisite about half its width from the rest of the defect, were left out. Each relaxed hop was traced from end to end, in steps that move no atom by more than about 1 Å, so a short one may have no points but its ends and its top. No frequencies were calculated. Each energy is a single point on 36 k-points, with a search for lower electronic states, extrapolated from a smearing of 0.15 eV. There the program solves a few k-points and interpolates to the rest, and the search's trials take a coarser mesh. The other methods are such single points on r²SCAN+rVV10's deciding structures, on 36 k-points, scaled to their own volume of MoSi2: rev-vdW-DF2 (390 eV, lengths × 1.0065) and RPBE+D4 (390 eV, lengths × 0.9919). Lengths, charges and moments are r²SCAN+rVV10's. A route is a chain of hops that carries the defect on without end, at least partly along the named direction, and its migration barrier is its highest point over that defect's lowest form. Either element could hop into the vacancy, making antisites near it (up to three in the search's starts), so the defect is any such group that lacks one Si atom, and it travels whole. Routes that need a second vacancy are left out. The clean interface has the crystal's composition, and a strongly bound defect may mean that a real one doesn't. Each migration barrier counts from the lowest state in its own cell, so where the interface binds the mover it can have a higher one than the crystal and still carry more.", "known_errors": "In random cases without a gap, a second search, twice as hard and on another potential, changed the easiest direction's value by 0.03 eV on average (2% of the mean value), and by over 0.1 eV in 4 of 32, and the other direction's by 0.02 eV on average (1% of the mean value), and by over 0.1 eV in 3 of 32. In tests, mostly of metals' grain boundaries, a new search in a cell of about twice the area changed the easiest direction's value by 0.15 eV on average (8% of the mean value), and by over 0.1 eV in 7 of 12, and the other direction's by 0.13 eV on average (6% of the mean value), and by over 0.1 eV in 3 of 11. One ordered boundary or interface at 0 K isn't a real one, which is more disordered and has many routes. In MoSi2 and WSi2 a defect's energy can converge slowly with the cell's size. So a weak binding's sign may differ at a lower coverage. ", "lab_check": "This sort missed its lab check, of activation energies along wires' interfaces. Differences between liners or caps were off by 0.39 eV, or 128% of their measured size. Real liners and caps are often amorphous, and ours are crystals.", "clean_interface": {"method": "r²SCAN+rVV10", "surface_cells_of_wire_and_partner": [4, 13], "angle_between_their_shortest_lattice_vectors_deg": 13.9, "wire_strain_percent": 0, "partner_principal_strains_percent": [2.1, 1.8], "wire_thickness_A": 14.6, "partner_thickness_A": 6.7, "wire_atoms_in_a_full_layer": 12, "wire_atoms_added_at_the_interface": 0, "wires_outer_layers": [{"atoms": 12, "spacing_from_the_partners_first_layer_A": 3.38}], "pairs_across_the_interface": {"Mo-C": {"shortest_A": 3.4}, "Si-C": {"shortest_A": 3.37}}, "work_of_separation_J_m2": 0.48, "work_of_parting_one_layer_within_the_wire_J_m2": 4.67, "found_by": "learned potentials' searches over translations and the number of the wire's formula units, with the lowest forms relaxed in r²SCAN+rVV10. The orientation and termination were chosen, and the interface was kept sharp."}, "in_the_perfect_crystal": [{"defect": "the Si vacancy", "searched": {"PET-MAD": {"starts": 283, "forms": 243, "paths": 24}, "r²SCAN+rVV10": {"forms": 8, "paths": 1}}, "forms": [{"form": "A", "emptiest_Si_site_before_it_was_emptied": {"neighbours_A": {"Si": [2.57, 2.62, 2.62, 2.62, 2.62, 3.2, 3.2, 3.2, 3.2], "Mo": [2.6, 2.6, 2.6, 2.6, 2.62]}, "next_atom_beyond_those_A": 4.1, "Voronoi_volume_A3": 13.3}, "nearest_atom_to_that_site_now_A": 2.45, "over_the_lowest_form_eV": {"r²SCAN+rVV10": 0.0}}, {"form": "B", "antisites": ["Mo on Si, 2.6 Å from the empty site"], "element_of_the_empty_site": "Mo", "emptiest_Mo_site_before_it_was_emptied": {"neighbours_A": {"Si": [2.6, 2.6, 2.6, 2.6, 2.6, 2.6, 2.6, 2.6, 2.62, 2.62], "Mo": [3.2, 3.2, 3.2, 3.2]}, "next_atom_beyond_those_A": 4.13, "Voronoi_volume_A3": 13.2}, "nearest_atom_to_that_site_now_A": 2.0, "over_the_lowest_form_eV": {"r²SCAN+rVV10": 3.07}}, {"form": "C", "antisites": ["Si on Mo, 2.6 Å from the empty site"], "atoms_between_sites": ["Mo"], "element_of_the_empty_site": "Si", "emptiest_Si_site_before_it_was_emptied": {"neighbours_A": {"Si": [2.57, 2.62, 2.62, 2.62, 2.62, 3.2, 3.2, 3.2, 3.2], "Mo": [2.6, 2.6, 2.6, 2.6, 2.62]}, "next_atom_beyond_those_A": 4.1, "Voronoi_volume_A3": 13.3}, "nearest_atom_to_that_site_now_A": 1.91, "host_atoms_well_off_their_sites": 1, "over_the_lowest_form_eV": {"r²SCAN+rVV10": 3.42}}, {"form": "D", "antisites": ["Si on Mo, 2.6 Å from the empty site"], "atoms_between_sites": ["Mo"], "element_of_the_empty_site": "Si", "emptiest_Si_site_before_it_was_emptied": {"neighbours_A": {"Si": [2.57, 2.62, 2.62, 2.62, 2.62, 3.2, 3.2, 3.2, 3.2], "Mo": [2.6, 2.6, 2.6, 2.6, 2.62]}, "next_atom_beyond_those_A": 4.1, "Voronoi_volume_A3": 13.3}, "nearest_atom_to_that_site_now_A": 1.8, "host_atoms_well_off_their_sites": 1, "over_the_lowest_form_eV": {"r²SCAN+rVV10": 4.13}}, {"form": "E", "antisites": ["Si on Mo, 2.6 Å from the empty site"], "atoms_between_sites": ["Mo"], "element_of_the_empty_site": "Si", "emptiest_Si_site_before_it_was_emptied": {"neighbours_A": {"Si": [2.57, 2.62, 2.62, 2.62, 2.62, 3.2, 3.2, 3.2, 3.2], "Mo": [2.6, 2.6, 2.6, 2.6, 2.62]}, "next_atom_beyond_those_A": 4.1, "Voronoi_volume_A3": 13.3}, "nearest_atom_to_that_site_now_A": 1.94, "over_the_lowest_form_eV": {"r²SCAN+rVV10": 4.16}}, {"form": "F", "antisites": ["Si on Mo, 2.6 Å from the empty site"], "atoms_between_sites": ["Mo"], "element_of_the_empty_site": "Si", "emptiest_Si_site_before_it_was_emptied": {"neighbours_A": {"Si": [2.57, 2.62, 2.62, 2.62, 2.62, 3.2, 3.2, 3.2, 3.2], "Mo": [2.6, 2.6, 2.6, 2.6, 2.62]}, "next_atom_beyond_those_A": 4.1, "Voronoi_volume_A3": 13.3}, "nearest_atom_to_that_site_now_A": 2.44, "over_the_lowest_form_eV": {"r²SCAN+rVV10": 4.28}}, {"form": "G", "antisites": ["Si on Mo, 2.6 Å from the empty site"], "atoms_between_sites": ["Mo"], "element_of_the_empty_site": "Si", "emptiest_Si_site_before_it_was_emptied": {"neighbours_A": {"Si": [2.57, 2.62, 2.62, 2.62, 2.62, 3.2, 3.2, 3.2, 3.2], "Mo": [2.6, 2.6, 2.6, 2.6, 2.62]}, "next_atom_beyond_those_A": 4.1, "Voronoi_volume_A3": 13.3}, "nearest_atom_to_that_site_now_A": 2.14, "over_the_lowest_form_eV": {"r²SCAN+rVV10": 4.29}}, {"form": "H", "antisites": ["Mo on Si, 3.2 Å from the empty site", "Si on Mo, 2.6 Å from the empty site"], "element_of_the_empty_site": "Si", "emptiest_Si_site_before_it_was_emptied": {"neighbours_A": {"Si": [2.57, 2.62, 2.62, 2.62, 2.62, 3.2, 3.2, 3.2, 3.2], "Mo": [2.6, 2.6, 2.6, 2.6, 2.62]}, "next_atom_beyond_those_A": 4.1, "Voronoi_volume_A3": 13.3}, "nearest_atom_to_that_site_now_A": 2.49, "over_the_lowest_form_eV": {"r²SCAN+rVV10": 4.49}}], "main_hops": [{"hop": 1, "between_forms": ["A", "A"], "atoms_that_move_A": [["Si", 2.35]], "Si_at_the_top": {"neighbours_A": {"Mo": [2.35, 2.36], "Si": [2.55, 2.55, 2.63, 2.63]}, "next_atom_beyond_those_A": 3.17, "Voronoi_volume_A3": 16.4, "Bader_charge_e": 0.08}, "top_over_its_two_ends_eV": {"r²SCAN+rVV10": [0.59, 0.59]}, "top_over_the_lowest_form_eV": {"r²SCAN+rVV10": 0.59}}], "lowest_route_in_any_direction": {"hops_in_a_repeat": 2, "repeat_A": 3.2, "highest_hop": 1, "migration_barrier_eV": {"r²SCAN+rVV10": 0.59, "rev-vdW-DF2": 0.51, "RPBE+D4": 0.63}}}], "at_the_interface": [{"defect": "the Si vacancy", "searched": {"PET-MAD": {"starts": 801, "forms": 266, "paths": 49}, "r²SCAN+rVV10": {"forms": 8, "paths": 4, "further_tops_looked_at": 4}}, "forms": [{"form": "A", "emptiest_Si_site_before_it_was_emptied": {"height_A": -1.67, "neighbours_A": {"Si": [2.53, 2.6, 2.65, 2.65], "Mo": [2.59, 2.59, 2.6, 2.64]}, "next_atom_beyond_those_A": 3.17, "Voronoi_volume_A3": 16.2}, "nearest_atom_to_that_site_now_A": 2.54, "over_the_lowest_form_eV": {"r²SCAN+rVV10": 0.0}}, {"form": "B", "emptiest_Si_site_before_it_was_emptied": {"height_A": -1.67, "neighbours_A": {"Si": [2.53, 2.6, 2.65, 2.65], "Mo": [2.59, 2.59, 2.6, 2.63]}, "next_atom_beyond_those_A": 3.17, "Voronoi_volume_A3": 16.2}, "nearest_atom_to_that_site_now_A": 2.53, "over_the_lowest_form_eV": {"r²SCAN+rVV10": 0.01}}, {"form": "C", "emptiest_Si_site_before_it_was_emptied": {"height_A": -1.67, "neighbours_A": {"Si": [2.54, 2.6, 2.62, 2.65], "Mo": [2.59, 2.59, 2.59, 2.64]}, "next_atom_beyond_those_A": 3.16, "Voronoi_volume_A3": 16.2}, "nearest_atom_to_that_site_now_A": 2.53, "over_the_lowest_form_eV": {"r²SCAN+rVV10": 0.02}}, {"form": "D", "emptiest_Si_site_before_it_was_emptied": {"height_A": -1.66, "neighbours_A": {"Si": [2.54, 2.61, 2.62, 2.65], "Mo": [2.59, 2.59, 2.6, 2.64]}, "next_atom_beyond_those_A": 3.17, "Voronoi_volume_A3": 16.2}, "nearest_atom_to_that_site_now_A": 2.55, "over_the_lowest_form_eV": {"r²SCAN+rVV10": 0.07}}], "main_hops": [{"hop": 1, "between_forms": ["A", "C"], "atoms_that_move_A": [["Si", 2.7]], "Si_at_the_top": {"height_A": -1.93, "neighbours_A": {"Si": [2.41, 2.42], "Mo": [2.43, 2.43]}, "next_atom_beyond_those_A": 2.98, "Voronoi_volume_A3": 20.2, "Bader_charge_e": -0.01}, "top_over_its_two_ends_eV": {"r²SCAN+rVV10": [0.55, 0.53]}, "top_over_the_lowest_form_eV": {"r²SCAN+rVV10": 0.55}}, {"hop": 2, "between_forms": ["B", "A"], "atoms_that_move_A": [["Si", 2.68]], "Si_at_the_top": {"height_A": -1.93, "neighbours_A": {"Si": [2.41, 2.42], "Mo": [2.43, 2.43]}, "next_atom_beyond_those_A": 2.99, "Voronoi_volume_A3": 20.2, "Bader_charge_e": -0.01}, "top_over_its_two_ends_eV": {"r²SCAN+rVV10": [0.54, 0.55]}, "top_over_the_lowest_form_eV": {"r²SCAN+rVV10": 0.55}}, {"hop": 3, "between_forms": ["D", "B"], "atoms_that_move_A": [["Si", 2.74]], "Si_at_the_top": {"height_A": -1.92, "neighbours_A": {"Mo": [2.42, 2.42], "Si": [2.42, 2.42]}, "next_atom_beyond_those_A": 3.01, "Voronoi_volume_A3": 20.2, "Bader_charge_e": 0.01}, "top_over_its_two_ends_eV": {"r²SCAN+rVV10": [0.5, 0.56]}, "top_over_the_lowest_form_eV": {"r²SCAN+rVV10": 0.57}}, {"hop": 4, "between_forms": ["D", "C"], "atoms_that_move_A": [["Si", 2.64]], "Si_at_the_top": {"height_A": -1.91, "neighbours_A": {"Si": [2.42, 2.44], "Mo": [2.42, 2.43]}, "next_atom_beyond_those_A": 2.98, "Voronoi_volume_A3": 20.3, "Bader_charge_e": 0.0}, "top_over_its_two_ends_eV": {"r²SCAN+rVV10": [0.51, 0.56]}, "top_over_the_lowest_form_eV": {"r²SCAN+rVV10": 0.58}}], "lowest_route_along_[-111]": {"hops_in_a_repeat": 4, "repeat_A": {"[-111]": 4.53, "the normal to [-111]": 7.82}, "highest_hop": 4, "migration_barrier_eV": {"r²SCAN+rVV10": 0.58, "rev-vdW-DF2": 0.44, "RPBE+D4": 0.6}}, "lowest_route_along_the_normal_to_[-111]": {"hops_in_a_repeat": 4, "repeat_A": {"[-111]": 4.53, "the normal to [-111]": 7.82}, "highest_hop": 4, "migration_barrier_eV": {"r²SCAN+rVV10": 0.58, "rev-vdW-DF2": 0.44, "RPBE+D4": 0.6}}}], "result": {"in the perfect crystal": {"migration_barrier_eV": {"r²SCAN+rVV10": 0.59, "rev-vdW-DF2": 0.51, "RPBE+D4": 0.63}}, "along [-111]": {"migration_barrier_eV": {"r²SCAN+rVV10": 0.58, "rev-vdW-DF2": 0.44, "RPBE+D4": 0.6}}, "along the normal to [-111]": {"migration_barrier_eV": {"r²SCAN+rVV10": 0.58, "rev-vdW-DF2": 0.44, "RPBE+D4": 0.6}}, "segregation_energy_eV_negative_if_bound": {"r²SCAN+rVV10": -1.22, "rev-vdW-DF2": -1.0, "RPBE+D4": -1.7}, "easiest_top_over_the_lowest_state_in_the_perfect_crystal_eV": {"r²SCAN+rVV10": -0.64, "rev-vdW-DF2": -0.56, "RPBE+D4": -1.09}, "easiest_direction_less_the_perfect_crystal_eV": {"r²SCAN+rVV10": -0.01, "rev-vdW-DF2": -0.07, "RPBE+D4": -0.03}, "agreement": "In rev-vdW-DF2 the migration barrier is lower along the interface. In r²SCAN+rVV10 and RPBE+D4 the difference is within 0.05 eV of zero. They span 0.06 eV, or 86% of the largest.", "with_the_segregation_energy_counted": {"about": "That difference plus the segregation energy is the change in the activation energy of the flux that this defect carries, while it's dilute and in equilibrium with the perfect crystal. A strongly bound one soon fills its sites, and then gains less. Another defect may carry more.", "easiest_direction_less_the_perfect_crystal_eV": {"r²SCAN+rVV10": -1.23, "rev-vdW-DF2": -1.07, "RPBE+D4": -1.73}, "agreement": "The methods agree on the sign. In r²SCAN+rVV10, rev-vdW-DF2 and RPBE+D4 that flux has a lower activation energy along the interface. They span 0.66 eV, or 38% of the largest."}, "log10_rates": {"about": "The common logarithm of (kT/h) exp(−E/kT), per second, with that migration barrier as E. The prefactor is assumed, and entropies and correlation are left out, so it may be off by a few powers of ten. It's for a defect that is already there.", "at_100_C": {"easiest direction": {"r²SCAN+rVV10": 5.1, "rev-vdW-DF2": 6.9, "RPBE+D4": 4.8, "spread": 2.1}, "perfect crystal": {"r²SCAN+rVV10": 4.9, "rev-vdW-DF2": 6.0, "RPBE+D4": 4.4, "spread": 1.6}}, "at_400_C": {"easiest direction": {"r²SCAN+rVV10": 8.8, "rev-vdW-DF2": 9.9, "RPBE+D4": 8.7, "spread": 1.2}, "perfect crystal": {"r²SCAN+rVV10": 8.7, "rev-vdW-DF2": 9.3, "RPBE+D4": 8.4, "spread": 0.9}}}}, "structures": {"of": "the Si vacancy, at the interface, relaxed in r²SCAN+rVV10", "cell_A": [[9.0194, 0.0, 0.0], [4.4882, 7.8234, 0.0], [0.1431, -0.2157, 21.3268]], "interface_at_z_A": 10.66, "symbols": "Mo Mo Mo Mo C C C C C C C C C C C C C C C C C C C C C C C C C C Si Si Si Si Si Si Si Si Mo Mo Mo Mo Mo Mo Mo Mo Mo Mo Mo Mo Mo Mo Mo Mo Mo Mo Mo Mo C C C C C C C C C C C C C C C C C C C C C C C C C C Si Si Si Si Si Si Si Si Si Si Si Si Si Si Si Si Si Si Si Si Si Si Si Si Si Si Si Si Si Si Si Si Si Si Si Si Si Si Si", "lowest_form_A": [[5.04, 6.82, 19.1], [9.53, 6.83, 19.11], [2.79, 2.92, 19.11], [7.3, 2.9, 19.11], [2.66, 0.58, 15.69], [3.69, 1.58, 15.7], [3.34, 2.98, 15.72], [4.38, 3.99, 15.7], [4.03, 5.39, 15.7], [5.07, 6.4, 15.72], [5.08, 1.18, 15.7], [6.12, 2.18, 15.69], [5.77, 3.59, 15.69], [6.81, 4.59, 15.68], [6.46, 5.99, 15.69], [7.5, 7.0, 15.69], [7.51, 1.78, 15.69], [8.55, 2.78, 15.69], [8.2, 4.19, 15.68], [9.24, 5.19, 15.68], [8.88, 6.6, 15.71], [9.92, 7.6, 15.71], [9.94, 2.38, 15.69], [10.97, 3.39, 15.7], [10.62, 4.79, 15.68], [11.66, 5.79, 15.69], [11.31, 7.2, 15.7], [7.86, 0.38, 15.69], [0.23, -0.02, 15.7], [1.27, 0.98, 15.69], [2.82, 0.32, 19.05], [9.53, 1.59, 19.06], [7.34, 0.31, 19.06], [5.02, 1.59, 19.06], [5.07, 4.23, 19.06], [11.77, 5.51, 19.04], [9.58, 4.23, 19.07], [7.26, 5.5, 19.06], [6.17, 4.87, 21.31], [10.68, 4.87, 21.31], [3.92, 0.96, 21.31], [8.43, 0.95, 21.31], [7.16, 3.13, 2.23], [2.65, 3.13, 2.23], [9.4, 7.04, 2.23], [4.89, 7.04, 2.22], [8.29, 1.18, 4.48], [3.77, 1.17, 4.49], [10.53, 5.08, 4.47], [6.03, 5.08, 4.48], [4.86, 7.02, 6.7], [9.41, 7.03, 6.72], [2.65, 3.13, 6.72], [7.15, 3.12, 6.74], [6.04, 5.07, 8.97], [10.55, 5.09, 8.9], [3.77, 1.16, 8.95], [8.29, 1.2, 8.97], [2.66, 0.57, 12.32], [4.04, 0.16, 12.33], [3.35, 2.97, 12.35], [4.74, 2.57, 12.35], [4.03, 5.38, 12.33], [5.42, 4.98, 12.3], [5.08, 1.17, 12.34], [6.47, 0.76, 12.34], [5.77, 3.57, 12.34], [7.16, 3.17, 12.34], [6.46, 5.98, 12.3], [7.85, 5.58, 12.33], [7.51, 1.77, 12.32], [8.9, 1.37, 12.3], [8.2, 4.17, 12.34], [9.59, 3.77, 12.33], [8.88, 6.58, 12.34], [10.27, 6.18, 12.33], [9.94, 2.37, 12.33], [2.31, 1.97, 12.34], [10.62, 4.78, 12.32], [3.0, 4.38, 12.34], [11.31, 7.18, 12.34], [12.7, 6.78, 12.33], [0.23, -0.04, 12.31], [6.11, 7.39, 12.31], [8.43, 6.18, 21.28], [6.14, 7.47, 21.28], [3.92, 6.18, 21.28], [10.65, 7.47, 21.28], [6.19, 2.27, 21.28], [3.9, 3.56, 21.28], [1.68, 2.27, 21.28], [8.41, 3.55, 21.28], [9.41, 4.43, 2.24], [7.14, 5.73, 2.24], [4.9, 4.43, 2.24], [11.65, 5.73, 2.24], [7.17, 0.52, 2.24], [4.9, 1.82, 2.24], [2.66, 0.52, 2.24], [9.41, 1.82, 2.24], [1.52, 2.47, 4.5], [8.27, 3.77, 4.5], [6.04, 2.48, 4.5], [3.77, 3.77, 4.49], [3.78, 6.4, 4.51], [10.52, 7.69, 4.49], [8.28, 6.39, 4.5], [6.01, 7.68, 4.49], [2.65, 0.51, 6.82], [9.42, 1.78, 6.81], [7.18, 0.53, 6.78], [4.88, 1.8, 6.78], [4.92, 4.44, 6.78], [11.65, 5.73, 6.75], [9.41, 4.43, 6.76], [7.12, 5.76, 6.81], [8.32, 6.37, 8.99], [12.8, 6.4, 8.94], [10.52, 7.66, 8.97], [6.04, 2.48, 8.95], [3.74, 3.78, 8.97], [1.54, 2.52, 8.99], [8.3, 3.79, 8.98]], "top_of_the_easiest_route_A": [[5.04, 6.82, 19.1], [9.53, 6.83, 19.11], [2.79, 2.92, 19.11], [7.3, 2.9, 19.11], [2.66, 0.58, 15.69], [3.69, 1.58, 15.7], [3.34, 2.98, 15.72], [4.38, 3.99, 15.7], [4.03, 5.39, 15.7], [5.07, 6.4, 15.72], [5.08, 1.18, 15.7], [6.12, 2.18, 15.69], [5.77, 3.59, 15.69], [6.81, 4.59, 15.68], [6.46, 5.99, 15.69], [7.5, 7.0, 15.69], [7.51, 1.78, 15.69], [8.55, 2.78, 15.69], [8.2, 4.19, 15.68], [9.24, 5.19, 15.68], [8.88, 6.6, 15.71], [9.92, 7.6, 15.71], [9.94, 2.38, 15.69], [10.97, 3.39, 15.7], [10.62, 4.79, 15.68], [11.66, 5.79, 15.69], [11.31, 7.2, 15.7], [7.86, 0.38, 15.69], [0.23, -0.02, 15.7], [1.27, 0.98, 15.69], [2.82, 0.32, 19.05], [9.53, 1.59, 19.06], [7.34, 0.31, 19.06], [5.02, 1.59, 19.06], [5.07, 4.23, 19.06], [11.77, 5.51, 19.04], [9.58, 4.23, 19.07], [7.26, 5.5, 19.06], [6.17, 4.87, 21.31], [10.68, 4.87, 21.31], [3.92, 0.96, 21.31], [8.43, 0.95, 21.31], [7.16, 3.13, 2.23], [2.65, 3.12, 2.23], [9.4, 7.04, 2.23], [4.89, 7.04, 2.22], [8.29, 1.17, 4.48], [3.78, 1.16, 4.48], [10.53, 5.07, 4.49], [6.03, 5.09, 4.48], [4.88, 7.05, 6.7], [9.41, 7.02, 6.74], [2.66, 3.1, 6.7], [7.15, 3.13, 6.74], [5.86, 5.1, 8.97], [10.7, 5.05, 8.98], [3.78, 1.13, 8.94], [8.3, 1.2, 8.94], [2.66, 0.57, 12.33], [4.05, 0.16, 12.32], [3.35, 2.97, 12.35], [4.74, 2.57, 12.35], [4.03, 5.38, 12.34], [5.42, 4.98, 12.31], [5.09, 1.17, 12.33], [6.47, 0.76, 12.34], [5.78, 3.57, 12.33], [7.16, 3.17, 12.33], [6.46, 5.98, 12.32], [7.85, 5.58, 12.32], [7.51, 1.77, 12.32], [8.9, 1.37, 12.32], [8.2, 4.18, 12.33], [9.59, 3.77, 12.32], [8.88, 6.58, 12.33], [10.27, 6.18, 12.32], [9.94, 2.37, 12.33], [2.31, 1.97, 12.34], [10.63, 4.78, 12.3], [3.0, 4.38, 12.33], [11.31, 7.19, 12.34], [12.7, 6.78, 12.34], [0.23, -0.04, 12.34], [6.11, 7.39, 12.34], [8.43, 6.18, 21.28], [6.14, 7.46, 21.28], [3.92, 6.18, 21.28], [10.65, 7.46, 21.28], [6.19, 2.27, 21.28], [3.9, 3.55, 21.28], [1.68, 2.27, 21.28], [8.41, 3.55, 21.28], [9.41, 4.43, 2.24], [7.14, 5.73, 2.24], [4.91, 4.43, 2.23], [11.65, 5.73, 2.23], [7.17, 0.52, 2.24], [4.9, 1.82, 2.24], [2.66, 0.52, 2.23], [9.41, 1.82, 2.24], [1.53, 2.47, 4.49], [8.27, 3.77, 4.5], [6.05, 2.48, 4.52], [3.77, 3.77, 4.48], [3.77, 6.39, 4.48], [10.51, 7.67, 4.52], [8.29, 6.39, 4.5], [6.01, 7.69, 4.49], [2.68, 0.5, 6.79], [9.4, 1.83, 6.79], [7.17, 0.54, 6.78], [4.9, 1.79, 6.78], [4.9, 4.43, 6.76], [11.66, 5.72, 6.76], [9.48, 4.39, 6.77], [7.08, 5.76, 6.76], [8.28, 5.14, 8.76], [6.0, 7.69, 8.98], [12.77, 6.56, 8.95], [10.5, 7.69, 8.98], [6.08, 2.46, 8.97], [3.8, 3.58, 8.94], [1.54, 2.46, 8.99]]}, "run_times": ["r²SCAN+rVV10 stresses of the perfect crystal, for its lattice, in the DFT code (3 atoms): 45 s on 16 vCPUs (AMD EPYC).", "search for forms and paths on the learned potential PET-MAD (123 atoms): 1,988 s on 16 vCPUs (Intel Xeon).", "r²SCAN+rVV10 relaxations of forms, paths and saddles in the DFT code, 16 runs (80 to 123 atoms): 132 to 1,587 s each on 8 vCPUs (AMD EPYC, Intel Xeon).", "search for forms and paths on the learned potential PET-MAD, 6 runs (80 to 123 atoms): 2 to 1,245 s each on 8 vCPUs (AMD EPYC, Intel Xeon).", "r²SCAN+rVV10 single point, with a search for lower electronic states, in the DFT code, 19 runs (80 to 124 atoms): 217 to 1,546 s each on 8 vCPUs (AMD EPYC, Intel Xeon).", "rev-vdW-DF2 stresses of the perfect crystal, for its lattice, in the DFT code (3 atoms): 36 s on 16 vCPUs (Intel Xeon).", "rev-vdW-DF2 single point, with a search for lower electronic states, in the DFT code, 10 runs (80 to 124 atoms): 86 to 774 s each on 8 vCPUs (AMD EPYC, Intel Xeon).", "RPBE+D4 stresses of the perfect crystal, for its lattice, in the DFT code (3 atoms): 41 s on 16 vCPUs (AMD EPYC).", "RPBE+D4 single point, with a search for lower electronic states, in the DFT code, 8 runs (80 to 124 atoms): 104 to 641 s each on 8 vCPUs (AMD EPYC, Intel Xeon).", "r²SCAN relaxation (80 atoms): 115 s on 8 vCPUs (Intel Xeon).", "r²SCAN single point, with a search for lower electronic states, in the DFT code, 2 runs (80 to 81 atoms): 231 to 344 s each on 8 vCPUs (AMD EPYC, Intel Xeon).", "PBEsol stresses of the perfect crystal, for its lattice, in the DFT code (3 atoms): 20 s on 16 vCPUs (AMD EPYC).", "PBEsol single point, with a search for lower electronic states, in the DFT code, 2 runs (80 to 81 atoms): 68 to 78 s each on 8 vCPUs (AMD EPYC).", "RPBE stresses of the perfect crystal, for its lattice, in the DFT code (3 atoms): 19 s on 16 vCPUs (AMD EPYC).", "RPBE single point, with a search for lower electronic states, in the DFT code, 2 runs (80 to 81 atoms): 96 to 99 s each on 8 vCPUs (AMD EPYC).", "r²SCAN relaxation (431 atoms): 16 s on one H100.", "r²SCAN single point, with a search for lower electronic states, in the DFT code, 2 runs (431 to 432 atoms): 56 to 69 s each on one H100.", "PBEsol single point, with a search for lower electronic states, in the DFT code, 2 runs (431 to 432 atoms): 24 to 35 s each on one H100.", "RPBE single point, with a search for lower electronic states, in the DFT code, 2 runs (431 to 432 atoms): 19 to 32 s each on one H100.", "rev-vdW-DF2 single point, with a search for lower electronic states, in the DFT code, 2 runs (431 to 432 atoms): 22 to 34 s each on one H100."]}